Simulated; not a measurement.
{"series": "Wet etching by HF with HCl, with 3 further water molecules: Si–N(SiH₃)₂, with NH₂ or OH on the centre", "what_changes": "the number of OH groups on the centre", "about": "These values are gathered from the members' own records, and the series may have further members that aren't given here. A pair of members is compared in the methods that have both. The methods disagree on it if two put it in opposite orders, each by more than any stated margin, and it's otherwise too close to tell if one is within that margin. Signs are counted likewise. A percentage is null where the mean size is within the margin. Agreement between methods doesn't show that they're right.", "quantities": [{"quantity": "the free-energy barrier at 25 °C, in kJ/mol, as the largest rise from the separate reactants, their complex or an intermediate", "methods_and_checks": ["Each cluster is a free molecule, whose name gives the bond that breaks after a dash, or as atoms 1 and 2 of its SMILES, and one step's rate isn't a film's etch rate. The functionals' values are def2-TZVPD single points by PySCF 2.15.1, in SMD water unless another continuum is named, on B3LYP-D4's structures, which a learned potential proposed, and with B3LYP-D4's vibrations. Any CCSD(T) is Psi4 1.11's DLPNO, with MP2's correction to the basis limit and ωB97M-V's solvation. The separate reactants are the cluster alone, and the etchant with its waters, each at 1 mol/L but for water, which is pure. Every method's barrier is along the path whose top is the lowest found by ωB97M-V, though it may start from a minimum beside that path, and every method's highest free energy is on that same path, which needn't be the lowest by the other methods. These calculations missed their check against measurements. ωB97M-V's barriers are 13 kJ/mol (17%) off on average for molecules in water, and order 49 of 53 clearly different pairs rightly, but its differences are about as far off as the measured ones are large. Against films' etch rates it's 27 kJ/mol (30%) off for Si, Ge and their compounds, and 44 (54%) too low for metals' oxides. It orders only 24 of 35 clear pairs of films rightly, and wrongly makes nitride faster than silica in dilute HF, and Ge slower than Si in H₂O₂.", "The etchant's parts start together, and the cost of bringing them together from a dilute bath is left out."]}, {"quantity": "the path's highest free energy above the separate reactants at 25 °C, in kJ/mol", "methods_and_checks": ["Each cluster is a free molecule, whose name gives the bond that breaks after a dash, or as atoms 1 and 2 of its SMILES, and one step's rate isn't a film's etch rate. The functionals' values are def2-TZVPD single points by PySCF 2.15.1, in SMD water unless another continuum is named, on B3LYP-D4's structures, which a learned potential proposed, and with B3LYP-D4's vibrations. Any CCSD(T) is Psi4 1.11's DLPNO, with MP2's correction to the basis limit and ωB97M-V's solvation. The separate reactants are the cluster alone, and the etchant with its waters, each at 1 mol/L but for water, which is pure. Every method's barrier is along the path whose top is the lowest found by ωB97M-V, though it may start from a minimum beside that path, and every method's highest free energy is on that same path, which needn't be the lowest by the other methods. These calculations missed their check against measurements. ωB97M-V's barriers are 13 kJ/mol (17%) off on average for molecules in water, and order 49 of 53 clearly different pairs rightly, but its differences are about as far off as the measured ones are large. Against films' etch rates it's 27 kJ/mol (30%) off for Si, Ge and their compounds, and 44 (54%) too low for metals' oxides. It orders only 24 of 35 clear pairs of films rightly, and wrongly makes nitride faster than silica in dilute HF, and Ge slower than Si in H₂O₂.", "The etchant's parts start together, and the cost of bringing them together from a dilute bath is left out."], "members": [{"member": "Si(NH₂)₃–N(SiH₃)₂", "ωB97M-V": -17.2, "PBE0-D3(BJ)": -13.6, "r²SCAN-D4": -12.2, "LC-ωPBE-D3(BJ)": -19.8, "ωB97M-V in C-PCM": -21.0}, {"member": "Si(NH₂)₂(OH)–N(SiH₃)₂", "ωB97M-V": -9.0, "PBE0-D3(BJ)": -5.9, "r²SCAN-D4": -10.2, "LC-ωPBE-D3(BJ)": -6.7, "ωB97M-V in C-PCM": -9.2}, {"member": "Si(NH₂)(OH)₂–N(SiH₃)₂", "ωB97M-V": -8.5, "PBE0-D3(BJ)": -5.0, "r²SCAN-D4": -9.0, "LC-ωPBE-D3(BJ)": -6.7, "ωB97M-V in C-PCM": -7.1}, {"member": "Si(OH)₃–N(SiH₃)₂", "ωB97M-V": 50.0, "PBE0-D3(BJ)": 56.9, "r²SCAN-D4": 53.5, "LC-ωPBE-D3(BJ)": 56.1, "ωB97M-V in C-PCM": 46.3}], "agreement": {"margin": 4.0, "all methods": {"on_each_member's_sign": {"agree": 4, "disagree": 0}, "on_each_pair's_order": {"agree": 3, "disagree": 0, "too_close_to_tell": 3}}, "PBE0-D3(BJ) against ωB97M-V": {"on_each_member's_sign": {"agree": 4, "disagree": 0}, "on_each_pair's_order": {"agree": 5, "disagree": 0, "too_close_to_tell": 1}, "mean_difference": 4.27, "mean_absolute_difference_as_percent_of_the_mean_size": 20.2, "mean_absolute_difference_in_changes_between_members_as_percent_of_their_mean_size": 5.7}, "r²SCAN-D4 against ωB97M-V": {"on_each_member's_sign": {"agree": 4, "disagree": 0}, "on_each_pair's_order": {"agree": 3, "disagree": 0, "too_close_to_tell": 3}, "mean_difference": 1.7, "mean_absolute_difference_as_percent_of_the_mean_size": 12.0, "mean_absolute_difference_in_changes_between_members_as_percent_of_their_mean_size": 11.2}, "LC-ωPBE-D3(BJ) against ωB97M-V": {"on_each_member's_sign": {"agree": 4, "disagree": 0}, "on_each_pair's_order": {"agree": 5, "disagree": 0, "too_close_to_tell": 1}, "mean_difference": 1.9, "mean_absolute_difference_as_percent_of_the_mean_size": 15.1, "mean_absolute_difference_in_changes_between_members_as_percent_of_their_mean_size": 13.2}, "ωB97M-V in C-PCM against ωB97M-V": {"on_each_member's_sign": {"agree": 4, "disagree": 0}, "on_each_pair's_order": {"agree": 5, "disagree": 0, "too_close_to_tell": 1}, "mean_difference": -1.58, "mean_absolute_difference_as_percent_of_the_mean_size": 10.7, "mean_absolute_difference_in_changes_between_members_as_percent_of_their_mean_size": 9.5}}}]}